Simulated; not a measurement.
{"what": "One H atom of 5 eV hits a monolayer of WSe₂, along the normal, as an ion from a plasma would", "aimed_at": "point 1 of an evenly scattered sequence", "series": "Other records change one of the energy, the projectile, the angle, the aim and the surface.", "method": "Born–Oppenheimer dynamics on r²SCAN forces from plane-wave PAW DFT in VASP, at a cutoff of 400 eV, with the PAW files Se_GW, W_sv_GW and H_GW, the Γ point, Gaussian smearing of 0.08 eV and no dipole correction. Our script moved the atoms by velocity Verlet, with a varying time step. The slab was relaxed in r²SCAN, to forces of 0.03 eV/Å, and starts at rest, with no thermal or zero-point motion. The H arrives as a neutral atom with 5 eV far from the surface, and stands for an ion that has been neutralised on its way in. It starts spin-polarised, and the total spin is free to change. Atoms over 6.8 Å to the side of the first contact have a weak friction, which takes up what would have spread sideways, unless the projectile has touched them or they're off their sites. Spin-polarised states are tried as atoms come loose. They're also tried every 70 steps while a bond is broken. If a trial's state is lower, and the atom or group that gains the moment is loose, that gets the difference back as motion, having been pulled back by too high a state. Otherwise the difference is lost. Whatever comes clear of the slab is taken out of the cell, and its energy is corrected for the rest of its way by calculating it and the slab apart. The run ends 60 fs after the last atom had 1 eV or was on its way out, or at a limit of time or steps. It goes on for up to 510 fs after the hardest collision while a halogen, or a projectile heavier than He, is driven in and most of the energy is potential, since it may then rebound. If a bond has changed, or the slab has gained or lost an atom, it's then relaxed with its back held, which is a sudden quench.", "surface": "The sheet has the bulk crystal's lattice, and hangs free. For this impact it was repeated sideways, to 1.94 times the area. The cell is W₃₁Se₆₂, over 292 Å², and 3.3 Å thick.", "known_errors": "This is one trajectory, and no yield or mean. The first collision changes smoothly with the aim and the energy, but what leaves and what damage stays can change wholly with a shift of a few tenths of an Å, as a real surface's vibrations would bring. The surface is undamaged, where one under a plasma is soon disordered. The electrons stay in their ground state, so an ion's neutralisation energy and any heating of the electrons are left out. The usual cells' sizes and frictions were tested with the learned potential NEP89 and a ZBL repulsion, on 780 impacts of Ar at 25 to 75 eV on 13 surfaces, against cells of about 800 to 1,500 atoms, which for the amorphous ones were wider but no deeper. The projectile's fate was the same in 97%, and the energy that it kept differed by a mean 0.4% of the impact's. Where either cell lost an atom off its top, both lost as many in about 70%. The counts of broken bonds differed by 28% of their mean. The sheet has no substrate, which would stiffen it, and could catch or send back what passes through. This sort of impact hasn't been checked against measurements.", "doubts": ["Some of these results are doubtful; see the notes after them."], "depths": "Depths count down from the host's top, which is the highest atom of its own elements in the slab at rest, outside any loose molecule, and are negative above that. Bonds are judged by distance.", "first_atoms_near_the_line_of_flight_in_r²SCAN": [{"atom": "Se", "depth_Å": 0.0, "off_the_line_by_Å": 0.51, "bonded_to": "3 W", "its_shortest_bond_Å": 2.53, "Bader_charge_e": -0.57}, {"atom": "W", "depth_Å": 1.67, "off_the_line_by_Å": 1.48, "bonded_to": "6 Se", "its_shortest_bond_Å": 2.53, "Bader_charge_e": 1.14}, {"atom": "W", "depth_Å": 1.67, "off_the_line_by_Å": 1.98, "bonded_to": "6 Se", "its_shortest_bond_Å": 2.53, "Bader_charge_e": 1.14}, {"atom": "Se", "depth_Å": 3.33, "off_the_line_by_Å": 0.51, "bonded_to": "3 W", "its_shortest_bond_Å": 2.53, "Bader_charge_e": -0.57}], "outcome_in_r²SCAN": "The H is reflected, and keeps 4.82 eV (96.5% of its energy). Nothing else leaves within 95 fs. No bond is left broken or new.", "the_trajectory_in_r²SCAN": {"fs": 95, "steps": 123, "the_projectile's_greatest_depth_Å": -0.86, "its_closest_approaches_Å": {"Se": 1.08, "W": 2.84}, "what_came_clear": [{"what": "H", "through": "the top", "clear_after_fs": 31, "kinetic_energy_far_away_eV": 4.82, "degrees_from_the_normal": 69, "turned_by_degrees": 111, "cost_of_the_rest_of_its_way_when_taken_out_eV": 0.03}], "greatest_kinetic_energy_of_one_of_the_slab's_atoms_eV": {"Se": {"in_the_trajectory": 0.13, "from_a_head-on_collision_of_two_free_atoms": 0.25}, "W": {"in_the_trajectory": 0.02, "from_a_head-on_collision_of_two_free_atoms": 0.11}}, "where_the_energy_is_at_the_end_eV": {"the_motion_of_all_that_left": 4.82, "the_motion_of_all_that_stayed": 0.05, "potential_energy": 0.08, "taken_up_by_friction": 0.0, "lost_in_changes_of_electronic_state": 0.0, "lost_by_the_total's_error": 0.05}, "some_steps": {"columns": ["fs", "the projectile's depth, Å", "its kinetic energy, eV", "its nearest atom, Å", "the slab's kinetic energy, eV", "the potential energy, eV"], "rows": [[0.3, -3.11, 5.04, "Se 3.15", 0.0, -0.04], [2.3, -2.48, 5.07, "Se 2.53", 0.0, -0.07], [4.3, -1.85, 5.06, "Se 1.92", 0.0, -0.06], [6.4, -1.22, 4.39, "Se 1.33", 0.0, 0.59], [7.8, -0.9, 1.39, "Se 1.08", 0.03, 3.63], [9.3, -0.9, 3.95, "Se 1.28", 0.12, 0.91], [11.4, -1.12, 4.91, "Se 1.88", 0.13, -0.04], [13.5, -1.34, 4.99, "Se 1.81", 0.12, -0.12], [17.6, -1.79, 4.84, "Se 1.80", 0.11, 0.02], [21.7, -2.27, 4.93, "Se 2.54", 0.1, -0.06], [25.8, -2.74, 4.89, "Se 2.94", 0.08, -0.01], [29.9, -3.2, 4.86, "Se 3.23", 0.06, 0.04], [71.1, null, null, null, 0.09, 0.04]]}}, "the_hardest_collision": {"about": "The step with the greatest force on the projectile, before anything had left. Its potential energy counts from the slab at rest and the projectile far away, and is a single point in each method on r²SCAN's structures.", "fs": 7.8, "depth_Å": -0.9, "nearest_atom": "Se", "distance_Å": 1.08, "r²SCAN_force_eV_per_Å": 22.6, "the_projectile's_kinetic_energy_eV": 1.39, "potential_energy_eV": {"r²SCAN": 3.63, "r²SCAN+rVV10": 3.6, "PBEsol": 3.57, "RPBE": 3.9}, "the_methods'_spread": "0.33 eV, which is 7% of the impact's energy"}, "starting_structure": {"about": "36 atoms at and beneath the first contact, relaxed in r²SCAN. All places are in Cartesian Å, with x and y from the aim, and z from the host's top. The line of flight crosses x = y = 0 at z = 2.00.", "cell": [[11.55, -14.289, 0.0], [6.6, 17.147, 0.0], [0.0, 0.0, 17.3]], "r²SCAN_gap_on_these_k-points_eV": 2.23, "atoms": ["Se -0.51 -0.01 0.00", "Se 2.79 -0.01 0.00", "Se 1.14 2.85 0.00", "Se 1.14 -2.87 0.00", "Se -2.16 2.85 0.00", "Se -2.16 -2.87 0.00", "Se -3.81 -0.01 0.00", "Se 4.44 2.85 0.00", "Se 4.44 -2.87 0.00", "Se -0.51 5.70 0.00", "Se -0.51 -5.73 0.00", "Se 6.09 -0.01 0.00", "Se -5.46 2.85 0.00", "Se -5.46 -2.87 0.00", "W 1.14 0.94 -1.67", "W -0.51 -1.92 -1.67", "W -2.16 0.94 -1.67", "W 2.79 -1.92 -1.67", "W -0.51 3.80 -1.67", "W -3.81 -1.92 -1.67", "W 4.44 0.94 -1.67", "W 2.79 3.80 -1.67", "W 1.14 -4.78 -1.67", "W -2.16 -4.78 -1.67", "W -3.81 3.80 -1.67", "W -5.46 0.94 -1.67", "Se -0.51 -0.01 -3.33", "Se 2.79 -0.01 -3.33", "Se 1.14 2.85 -3.33", "Se 1.14 -2.87 -3.33", "Se -2.16 2.85 -3.33", "Se -2.16 -2.87 -3.33", "Se -3.81 -0.01 -3.33", "Se 4.44 2.84 -3.33", "Se 4.44 -2.87 -3.33", "Se -0.51 5.70 -3.33"]}, "notes_on_the_results": {"doubts": ["The total energy's final error, of 0.05 eV (under 1% of the impact's energy), is over a tenth of the little that the projectile lost."]}, "run_times": ["r²SCAN relaxation in VASP (93 atoms): 1,131 s on 32 vCPUs (AMD EPYC).", "single points of a free atom or molecule in VASP, in several spin states (r²SCAN) (1 atoms): 30 s on 16 vCPUs (AMD EPYC).", "a leg of a r²SCAN trajectory in VASP, 3 runs (94 atoms): 4,373 to 7,459 s each on 32 vCPUs (AMD EPYC, Intel Xeon).", "single points in VASP (r²SCAN, r²SCAN+rVV10, PBEsol, RPBE), 2 runs (93 to 94 atoms): 369 to 1,523 s each on 32 vCPUs (AMD EPYC, Intel Xeon).", "single points of a free atom or molecule in VASP, in several spin states (r²SCAN, r²SCAN+rVV10, PBEsol, RPBE) (1 atoms): 65 s on 16 vCPUs (AMD EPYC).", "r²SCAN single point in VASP, with Bader's charges by critic2 (93 atoms): 375 s on 32 vCPUs (Intel Xeon)."]}